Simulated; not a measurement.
{"reaction": "Hf(N(CH3)2)3Cp + HOSiH2OSiH2OH → Hf(OSiH2OSiH2OH)(N(CH3)2)2Cp + HN(CH3)2", "site": "HOSiH2OSiH2OH stands for a pair of neighbouring silanols. The surface is silica.", "what": "Exchange. It was sought as a relay, in which the first OH binds to the molecule's centre and gives its H to the second OH, which gives its own to the ligand.", "abbreviations": {"Cp": "cyclopentadienyl, C5H5"}, "about": "In area-selective deposition, unwanted growth often starts at a few sites or flaws of the surface that should stay bare. This is one first reaction at such a site, of a precursor, a fragment of one, an inhibitor, a co-reactant or a by-product. The second reactant is a small molecule that stands for one site of a surface, and its other groups only cap the bonds that would go on into the solid. It's free in the gas, so it lacks the solid's stiffness, crowding and neighbouring sites, and a cap that bends round and binds can set a value or a trend. Each molecule is taken as a monomer, though some dimerise, as many of Al's do. The entropies and rates are those of two free molecules, so they don't give a chance of sticking to a surface. The reaction was listed by rule, so the same pair may react faster in another way, and its molecules may never have been made. A complex may be held by a cap, and needn't be the lowest. Formulas show which atoms were joined at the start, and no multiple bonds.", "method": {"program": "PySCF 2.15.1, in Gaussian basis sets with density fitting. Elements beyond Kr have scalar-relativistic core potentials, and lighter ones no relativity.", "search": "The learned potential OrbMol-v2 searched each molecule's shapes, conformers and spins. It sought the path from random guesses with the bonds half made, and by drawing the free molecules together, and followed each saddle down on both sides. Isomers of one complex are taken to interconvert freely.", "structures": "The lowest few forms of each molecule and the lowest path's saddles were relaxed in ωB97X-D3(BJ), in def2-TZVP with def2-SVP on C and H. So were that path's intermediates, and the reactants' complex and the deepest one where the potential binds them by over 34 kJ/mol, in one whole spin. That functional also gave the harmonic vibrations (by finite differences), the dipoles, the Mayer bond orders and the Hirshfeld charges, whose free atoms are spherical, spin-restricted Hartree–Fock ones.", "energies": "Single points on those structures in def2-TZVPD, with no counterpoise correction. ωB97M-V is the main method, and each molecule has the spin that is lowest in it. Open shells are unrestricted, and so is a singlet saddle, pair's complex or molecule with a partly filled d shell, where ωB97X-D3(BJ) finds that lower. Those states were tested for stability only in that functional, from which the others start. The d⁰ molecules of Cr, Ru and Os were tested too, unless a doubt says otherwise, but are taken as open shells only where all four functionals prefer that by 8 kJ/mol or more, since exact exchange favours it. Other singlet molecules are restricted and untested. r²SCAN has no exact exchange, and usually puts barriers too low. Spin–orbit coupling is left out, but for the levels of free O, OH and halogen atoms, which are from separate first-order PBE0 runs in our DFT code.", "thermal_terms": "Ideal gases at 1 bar, of rigid rotors with unscaled harmonic vibrations, each in one conformer. The entropy of modes under about 100 cm⁻¹ is damped by Grimme's formula. All the methods share these terms."}, "known_errors": ["Against measurements on small molecules, ωB97M-V missed three of our five marks. Its reaction enthalpies are off by 7 kJ/mol on average (8%) in 27 cases with no transition metal, which passed, and by 20 (24%) in 14 with one, which missed. Its 16 rates of abstraction are off threefold on average, which passed. Its 12 other rates are off twentyfold, and their changes between like cases by 106%, which missed. The worst are its only two of transition metals: Ti(NMe2)4 with NH3 is ten million times too slow, for no known reason, and Fe(CO)4 with H2, which changes spin, 20,000 times too fast. Its 20 activation energies are off by 7 kJ/mol (42%), which missed. In that order CCSD(T), which lacks that Ti case, is off by 6%, 16%, elevenfold, eightfold and 21%. Four more cases have no calculated rate. Nearly all the rates are of silanes and germanes, and none is of Mo, W, Ru, Rh or Ir, nor of an exchange between centres, a silylation, an addition to an oxo or a transfer of O.", "In 47 random cases with a rate, most of them small, a separate search from other random starts gave one over ten times higher in 1 (2%), by 300,000 times, and over ten times lower in 2.", "DFT refines only the potential's lowest saddle for a stage, unless that fails. ", "No site's model was checked against a measurement on a surface. So a small difference between two sites may be chance."], "molecules": {"Hf(N(CH3)2)3Cp": {"spin": "singlet", "reacting_bonds": ["Hf–N 2.05 Å, order 1.04"], "charges_e": ["Hf +0.63"], "dipole_D": 0.23, "symmetry_number": 1}, "HOSiH2OSiH2OH": {"spin": "singlet", "reacting_bonds": ["H–O 0.97 Å, order 0.93", "H–O 0.96 Å, order 0.94"], "dipole_D": 2.44, "symmetry_number": 1}, "Hf(OSiH2OSiH2OH)(N(CH3)2)2Cp": {"spin": "singlet", "reacting_bonds": ["Hf–O 1.97 Å, order 0.97", "H–O 0.99 Å, order 0.84"], "charges_e": ["Hf +0.68"], "dipole_D": 4.22, "symmetry_number": 1}, "HN(CH3)2": {"spin": "singlet", "reacting_bonds": ["H–N 1.01 Å, order 0.98"], "dipole_D": 1.07, "symmetry_number": 1}}, "doubts": ["Some of these results are doubtful; see the notes after them."], "notes_on_the_results": {"doubts": ["Its highest saddle lies below the free reactants in electronic energy, where transition-state theory overstates the rate. No barrier was sought on the way into the complex before it."]}, "run_times": ["search over shapes, conformers and spins, with the learned potential OrbMol-v2, 2 runs (38 to 39 atoms): 168 to 230 s each on 16 vCPUs (AMD EPYC, Intel Xeon).", "ωB97X-D3(BJ) relaxations and vibrations, and single points in four functionals, in PySCF (38 atoms): 7,710 s on 16 vCPUs (AMD EPYC).", "search over shapes, conformers and spins, with the learned potential OrbMol-v2, 2 runs (10 to 11 atoms): 25 to 36 s each on 4 vCPUs (AMD EPYC, Intel Xeon).", "ωB97X-D3(BJ) relaxations and vibrations, and single points in four functionals, in PySCF (11 atoms): 267 s on 8 vCPUs (AMD EPYC).", "ωB97X-D3(BJ) relaxations and vibrations, and single points in four functionals, in PySCF (39 atoms): 8,468 s on 32 vCPUs (AMD EPYC).", "ωB97X-D3(BJ) relaxations and vibrations, and single points in four functionals, in PySCF (10 atoms): 95 s on 4 vCPUs (AMD EPYC).", "search for a reaction's path, with the learned potential OrbMol-v2 (49 atoms): 9,200 s on 16 vCPUs (AMD EPYC).", "ωB97X-D3(BJ) saddle search and vibrations, and single points in four functionals, in PySCF, 2 runs (49 atoms): 14,809 to 15,428 s each on 32 vCPUs (AMD EPYC).", "ωB97X-D3(BJ) relaxation of a complex, its vibrations, and single points in four functionals, in PySCF, 4 runs (49 atoms): 15,837 to 19,708 s each on 32 vCPUs (AMD EPYC).", "search for a reaction's path, with the learned potential OrbMol-v2 (49 atoms): 4,124 s on 32 vCPUs (Intel Xeon)."]}